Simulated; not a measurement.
{"formula": "La8Sn3Bi3", "space_group": "C2", "property": "orbital make-up of the electronic states", "method": {"name": "r²SCAN+rVV10, with Löwdin's projections of the states", "program": "our DFT code", "known_error": "In our tests on 61 crystals, our DFT code and VASP agreed within 0.05 eV on a centre and 1 point on a share nine times in ten, but another choice of orbitals often changes a share by 10 to 60% of itself, and typically moves a centre by 0.1 eV, or by 0.3 for an early metal's d and 0.7 for a metal's p."}, "notes": ["Our DFT code projects the states on free atoms' orbitals, made orthogonal by Löwdin's method, and our own script averages over energy, so counts and shares are approximate.", "A shell's centre is the mean energy of the middle 80% of its filled states, over all its element's atoms, and its marks are the means around their 10% and 90% points. Its count includes its share of the bonds, so a formally empty shell has one too.", "Energies are from the Fermi level, and states are counted down to −12 eV, or −17 for La 5d, Sn 5s, Sn 5p, Bi 6s and Bi 6p. A shell may have gaps between its marks, so its centre is a mean and needn't be a level. Weight in a distant band can pull a mark far out, and the centre too.", "Densities of states are of both spins, and are converged to about 5%, except beside narrow peaks and in dips. Those at the Fermi level are averaged over about 0.1 eV, so beside a steep edge they take in its tail.", "The rest of the states lies in shells that aren't named, such as most elements' outer s, or in no orbital, as between the atoms. Most metals' empty p shells aren't projected on, so their neighbours' counts and shares take in part of that weight.", "The d shell of La is wide enough to take in part of the neighbours' states, so its weight in the filled states and at the Fermi level can be too high.", "The f shell of La is empty in the free atom, so its count is mixed in from other states, and its weight in the filled states and at the Fermi level depends much on the projection.", "These states are calculated without spin–orbit coupling, which would split Bi 6p and Sn 5p."], "caution": "The crystal's structure or ground state is in some doubt; see the notes after the results.", "values": {"filled_shells": {"La 5d": {"electrons_per_atom": 2.1, "centre_eV": -1.93, "lower_mark_eV": null, "upper_mark_eV": -0.3}, "La 4f": {"electrons_per_atom": 0.1, "centre_eV": -1.48, "lower_mark_eV": -3.6, "upper_mark_eV": -0.3}, "Sn 5s": {"electrons_per_atom": 1.4, "centre_eV": -7.04, "lower_mark_eV": -7.3, "upper_mark_eV": -6.4}, "Sn 5p": {"electrons_per_atom": 3.0, "centre_eV": -1.62, "lower_mark_eV": -2.9, "upper_mark_eV": -1.0}, "Bi 6s": {"electrons_per_atom": 1.6, "centre_eV": -10.93, "lower_mark_eV": -11.1, "upper_mark_eV": -10.7}, "Bi 6p": {"electrons_per_atom": 3.6, "centre_eV": -2.52, "lower_mark_eV": -3.4, "upper_mark_eV": -1.4}}, "states_at_the_fermi_level_per_eV_per_atom": 0.81, "mean_states_per_eV_per_atom_in_ranges_from_the_fermi_level": {"−1.5 to 0 eV": 0.61, "−0.3 to 0 eV": 0.59, "0 to 0.3 eV": 1.16, "0 to 1.5 eV": 1.41}, "shares_at_the_fermi_level_percent": {"La 5d": 80, "La 4f": 7, "Sn 5p": 4, "Bi 6p": 3, "the rest": 5}, "states_at_the_fermi_level_per_eV_per_atom_of_its_element": {"La 5d": 1.14, "La 4f": 0.1, "Sn 5s": 0.009, "Sn 5p": 0.15, "Bi 6s": 0.009, "Bi 6p": 0.11}}, "structure": {"cell": {"a": 13.877, "b": 9.807, "c": 9.807, "beta": 134.87}, "sites": [["La", "4c", 0.0733, 0, 0.7581], ["La", "4c", 0.0732, 0.6401, 0.8942], ["La", "4c", 0.1738, 0.247, 0.2414], ["La", "4c", 0.1796, 0.3884, 0.6124], ["Sn", "2a", 0, 0.9412, 0], ["Sn", "4c", 0.124, 0.32, 0.8741], ["Bi", "2b", 0, 0.6961, 0.5], ["Bi", "4c", 0.2495, 0.0675, 0.623]], "relaxed_in": "r²SCAN+rVV10", "starting_structure": "a guess, made by putting other elements into another crystal's structure, and relaxing or resizing it with learned potentials"}, "ground_state": {"method": "r²SCAN+rVV10", "program": "our DFT code", "energy_above_hull_meV_per_atom": 5, "magnetic_order": "ferromagnetic", "kind_of_order_is_decided_in_this_method": false}, "notes_on_the_results": {"notes": ["Part of La 5d lies far down, among the s bands, which pull its lower mark down to −5.7 eV, so that isn't given as a value.", "Within 1.5 eV of the Fermi level the density of states, per eV and atom and averaged over about 0.1 eV, is highest (4.46) at the upper end of that range. Within 1.5 eV of the Fermi level it is lowest (0.039) at −0.55 eV.", "The remaining notes are on the crystal's structure and ground state.", "The magnetic order is undecided, since the lowest states are too close to rank with confidence. DFT often gives a metal weak moments that the real one lacks, so this one's may not be real."]}, "run_times": {"this_property": ["Our DFT code, r²SCAN+rVV10 single point with density of states (14 atoms, 5×5×5 k-mesh, 10×10×10 k-mesh for the density of states, spin-polarised): 9.3 min on 16 vCPUs (AMD EPYC)."]}}